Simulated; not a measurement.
{"material": "amorphous Si₇₀Mg₂₅Y₅ oxide", "family": "silicate, aluminate and oxynitride glasses", "design": {"Al": 0, "Mg": 25, "Sr": 0, "La": 0, "Y": 5, "Sc": 0, "Ta": 0, "Ti": 0, "nitrogen": 0}, "nominal_atomic_percent": {"Si": 25.69, "Mg": 9.17, "Y": 1.83, "O": 63.3}, "method": "One small cell of this glass, which a learned potential quenched from the melt. r²SCAN in the DFT code relaxed the atoms without spin, in a cell whose volume the potential had set, and HSE06 was run on the result. A gap lies between a cell's highest filled and lowest empty levels at Γ, so tail and defect states count. The formation energy is from the elements' crystals and O₂ and N₂ molecules, with no correction. The quench is many orders of magnitude faster than any real melt's, and the glass has no hydrogen or pores, so a deposited film may be denser or lighter. This composition may crystallise or unmix when it is really melted.", "check_against_measurements": "None of these values has been checked against measurements.", "atoms_in_the_cell": {"Mg": 7, "O": 50, "Si": 20, "Y": 2}, "shows_crystalline_order": false, "formation_energy_ev_per_atom": -2.985, "r2scan_gap_ev": 4.822, "hse06_gap_ev": 5.927, "relaxation": {"converged": true, "steps": 7, "energy_change_ev": -0.086, "largest_force_left_ev_per_angstrom": 0.038}, "structure_from_the_learned_potential": {"cubic_cell_side_angstrom": 10.347, "positions_angstrom": {"Mg": [[6.1, 3.635, 0.992], [7.216, 2.824, 8.522], [7.661, 0.65, 5.941], [4.874, 8.246, 1.98], [3.606, 9.669, 6.665], [6.701, 4.145, 6.092], [5.786, 7.682, 5.537]], "O": [[0.486, 7.256, 2.605], [8.535, 3.361, 3.151], [8.266, 6.276, 3.37], [1.093, 8.88, 0.658], [2.511, 2.687, 7.847], [6.353, 5.723, 5.073], [4.816, 10.314, 8.157], [5.884, 7.587, 3.489], [4.576, 10.265, 2.319], [10.15, 9.198, 6.999], [3.035, 7.366, 1.784], [5.35, 1.645, 0.29], [1.53, 7.263, 6.999], [10.26, 0.19, 9.227], [0.525, 2.857, 2.023], [9.639, 0.336, 1.434], [1.731, 1.062, 0.537], [0.367, 4.729, 3.866], [7.677, 3.768, 10.248], [3.716, 0.069, 4.894], [9.409, 6.481, 7.163], [6.264, 2.144, 2.569], [6.578, 9.346, 6.377], [8.738, 8.718, 2.938], [6.002, 6.339, 8.335], [5.918, 5.108, 2.395], [0.464, 4.176, 6.999], [9.993, 7.632, 4.976], [7.022, 2.416, 5.173], [7.294, 0.926, 7.897], [2.187, 10.224, 7.945], [3.551, 5.619, 7.811], [3.971, 7.721, 6.25], [4.866, 4.618, 10.013], [2.534, 5.613, 5.321], [5.576, 3.759, 7.68], [2.828, 4.351, 3.08], [7.869, 6.5, 10.222], [1.874, 3.039, 5.247], [6.899, 8.732, 8.978], [0.348, 1.471, 6.873], [8.218, 0.763, 3.7], [5.4, 7.391, 0.378], [9.792, 4.978, 9.235], [2.11, 9.422, 3.025], [7.031, 10.208, 1.546], [2.934, 3.241, 0.68], [9.504, 5.013, 1.422], [2.728, 1.621, 2.883], [8.229, 4.051, 7.304]], "Si": [[4.958, 5.053, 8.452], [1.34, 2.821, 6.775], [3.247, 0.195, 3.406], [8.445, 10.151, 2.358], [0.607, 0.085, 7.739], [1.674, 8.198, 2.034], [0.018, 7.635, 6.539], [0.477, 0.002, 0.371], [5.756, 0.865, 1.621], [9.932, 4.033, 2.624], [2.008, 2.35, 1.626], [6.532, 7.258, 9.611], [2.931, 6.526, 6.592], [9.46, 7.384, 3.481], [9.54, 4.912, 7.633], [6.376, 9.897, 7.944], [7.505, 2.264, 3.665], [6.615, 6.11, 3.497], [8.663, 5.07, 0.039], [1.921, 4.427, 4.387]], "Y": [[3.739, 5.297, 1.428], [3.481, 1.498, 9.24]]}}, "structure_relaxed_by_dft": {"cubic_cell_side_angstrom": 10.347, "positions_angstrom": {"Mg": [[6.097, 3.618, 0.958], [7.274, 2.806, 8.513], [7.62, 0.631, 5.922], [4.884, 8.256, 1.971], [3.616, 9.641, 6.68], [6.719, 4.159, 6.112], [5.793, 7.65, 5.542]], "O": [[0.475, 7.267, 2.602], [8.544, 3.358, 3.157], [8.26, 6.295, 3.369], [1.062, 8.886, 0.657], [2.513, 2.687, 7.823], [6.358, 5.701, 5.048], [4.837, 10.318, 8.154], [5.873, 7.578, 3.483], [4.561, 10.261, 2.327], [10.16, 9.203, 6.994], [3.016, 7.383, 1.766], [5.353, 1.649, 0.324], [1.546, 7.271, 6.998], [10.25, 0.199, 9.214], [0.536, 2.871, 2.027], [9.609, 0.341, 1.417], [1.704, 1.068, 0.541], [0.357, 4.737, 3.87], [7.692, 3.755, 10.242], [3.701, 0.067, 4.904], [9.408, 6.497, 7.18], [6.274, 2.144, 2.599], [6.577, 9.325, 6.375], [8.731, 8.731, 2.97], [6.002, 6.327, 8.335], [5.921, 5.106, 2.367], [0.493, 4.209, 7.001], [10.007, 7.63, 4.983], [7.048, 2.418, 5.191], [7.318, 0.902, 7.88], [2.185, 10.235, 7.939], [3.565, 5.577, 7.785], [3.985, 7.709, 6.263], [4.872, 4.617, 10.012], [2.538, 5.619, 5.311], [5.609, 3.746, 7.695], [2.804, 4.373, 3.057], [7.841, 6.472, 10.234], [1.859, 3.046, 5.234], [6.897, 8.723, 8.982], [0.341, 1.485, 6.879], [8.226, 0.768, 3.709], [5.392, 7.389, 0.381], [9.805, 4.977, 9.248], [2.094, 9.431, 3.021], [7.01, 10.195, 1.577], [2.942, 3.226, 0.667], [9.5, 5.012, 1.424], [2.722, 1.629, 2.882], [8.254, 4.061, 7.31]], "Si": [[4.972, 5.034, 8.451], [1.335, 2.837, 6.765], [3.222, 0.2, 3.425], [8.434, 10.148, 2.371], [0.607, 0.095, 7.734], [1.662, 8.211, 2.027], [0.032, 7.635, 6.554], [0.457, 0.009, 0.361], [5.744, 0.873, 1.657], [9.933, 4.035, 2.626], [2.011, 2.354, 1.621], [6.519, 7.246, 9.609], [2.943, 6.518, 6.595], [9.461, 7.382, 3.491], [9.557, 4.932, 7.648], [6.392, 9.882, 7.94], [7.517, 2.268, 3.682], [6.596, 6.107, 3.481], [8.659, 5.065, 0.035], [1.925, 4.441, 4.38]], "Y": [[3.728, 5.323, 1.402], [3.468, 1.504, 9.215]]}}, "run_times": ["a learned potential's quench at 7 K/ps in LAMMPS, 4 melts to a run, 4 runs (398 to 401 atoms): 2,750 to 4,533 s each on 4 vCPUs (AMD EPYC, Intel Xeon).", "a learned potential's quench of 6 small cells in LAMMPS (79 atoms): 291 s on 4 vCPUs (AMD EPYC).", "r²SCAN relaxation, 6 runs (79 atoms): 37 to 169 s each on 16 vCPUs (Intel Xeon).", "r²SCAN single point, 6 runs (79 atoms): 7 to 14 s each on 16 vCPUs (AMD EPYC, Intel Xeon).", "HSE06 single point, 6 runs (79 atoms): 14 to 46 s each on 16 vCPUs (AMD EPYC, Intel Xeon)."]}